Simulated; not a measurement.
{"formula": "La5AsTe5", "space_group": "C2/m", "property": "orbital make-up of the electronic states", "method": {"name": "r²SCAN+rVV10, with Löwdin's projections of the states", "program": "our DFT code", "known_error": "In our tests on 61 crystals, our DFT code and VASP agreed within 0.05 eV on a centre and 1 point on a share nine times in ten, but another choice of orbitals often changes a share by 10 to 60% of itself, and typically moves a centre by 0.1 eV, or by 0.3 for an early metal's d and 0.7 for a metal's p."}, "notes": ["Our DFT code projects the states on free atoms' orbitals, made orthogonal by Löwdin's method, and our own script averages over energy, so counts and shares are approximate.", "A shell's centre is the mean energy of the middle 80% of its filled states, over all its element's atoms, and its marks are the means around their 10% and 90% points. Its count includes its share of the bonds, so a formally empty shell has one too.", "Energies are from the Fermi level, and states are counted down to −12 eV, or −17 for La 5d, As 4s, As 4p, Te 5s and Te 5p. A shell may have gaps between its marks, so its centre is a mean and needn't be a level. Weight in a distant band can pull a mark far out, and the centre too.", "Densities of states are of both spins, and are converged to about 5%, except beside narrow peaks and in dips. Those at the Fermi level are averaged over about 0.1 eV, so beside a steep edge they take in its tail.", "The rest of the states lies in shells that aren't named, such as most elements' outer s, or in no orbital, as between the atoms. Most metals' empty p shells aren't projected on, so their neighbours' counts and shares take in part of that weight.", "The d shell of La is wide enough to take in part of the neighbours' states, so its weight in the filled states and at the Fermi level can be too high.", "The f shell of La is empty in the free atom, so its count is mixed in from other states, and its weight in the filled states and at the Fermi level depends much on the projection.", "These states are calculated without spin–orbit coupling, which would split Te 5p."], "values": {"filled_shells": {"La 5d": {"electrons_per_atom": 2.0, "centre_eV": null, "lower_mark_eV": null, "upper_mark_eV": -0.5}, "La 4f": {"electrons_per_atom": 0.2, "centre_eV": -2.44, "lower_mark_eV": -4.9, "upper_mark_eV": -0.5}, "As 4s": {"electrons_per_atom": 1.5, "centre_eV": -10.6, "lower_mark_eV": -10.7, "upper_mark_eV": -10.5}, "As 4p": {"electrons_per_atom": 3.8, "centre_eV": -2.62, "lower_mark_eV": -3.5, "upper_mark_eV": -2.1}, "Te 5s": {"electrons_per_atom": 1.6, "centre_eV": -11.59, "lower_mark_eV": -11.9, "upper_mark_eV": -11.2}, "Te 5p": {"electrons_per_atom": 4.4, "centre_eV": -3.26, "lower_mark_eV": -4.2, "upper_mark_eV": -2.2}}, "states_at_the_fermi_level_per_eV_per_atom": 0.39, "mean_states_per_eV_per_atom_in_ranges_from_the_fermi_level": {"−1.5 to 0 eV": 0.12, "−0.3 to 0 eV": 0.32, "0 to 0.3 eV": 0.45, "0 to 1.5 eV": 1.42}, "shares_at_the_fermi_level_percent": {"La 5d": 78, "La 4f": 11, "Te 5p": 6, "As 4p": 1, "the rest": 4}, "states_at_the_fermi_level_per_eV_per_atom_of_its_element": {"La 5d": 0.67, "La 4f": 0.093, "As 4s": 0.001, "As 4p": 0.054, "Te 5s": 0.001, "Te 5p": 0.052}}, "structure": {"cell": {"a": 14.337, "b": 6.398, "c": 9, "beta": 108.57}, "sites": [["La", "2a", 0, 0, 0], ["La", "4i", 0.3415, 0, 0.6775], ["La", "4i", 0.3424, 0, 0.1629], ["As", "2b", 0, 0.5, 0], ["Te", "2d", 0, 0.5, 0.5], ["Te", "4i", 0.1696, 0, 0.3358], ["Te", "4i", 0.1646, 0, 0.827]], "relaxed_in": "r²SCAN+rVV10", "starting_structure": "a guess, made by putting other elements into a known structure and scaling its cell"}, "ground_state": {"method": "r²SCAN+rVV10", "program": "our DFT code", "energy_above_hull_meV_per_atom": 39, "magnetic_order": "none"}, "notes_on_the_results": {"notes": ["Part of La 5d lies far down, among the s bands, which pull its lower mark down to −8.7 eV, and can pull its centre too, which comes out at −3.20 eV, so neither is given as a value.", "Within 1.5 eV of the Fermi level the density of states, per eV and atom and averaged over about 0.1 eV, is highest (9.11) at the upper end of that range. Unaveraged, it is under 0.002, as in a gap or a very light band, from about −1.73 to −0.83 eV."]}, "run_times": {"this_property": ["Our DFT code, r²SCAN+rVV10 single point with density of states (11 atoms, 144 k-points, 1,152-point k-mesh for the density of states): 1.9 min on 16 vCPUs (AMD EPYC)."]}}